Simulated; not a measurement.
{"formula": "Ca2NbN3", "space_group": "Cmc2_1", "property": "orbital make-up of the electronic states", "method": {"name": "r²SCAN, with Löwdin's projections of the states", "program": "our DFT code", "known_error": "In our tests on 61 crystals, our DFT code and VASP agreed within 0.05 eV on a centre and 1 point on a share nine times in ten, but another choice of orbitals often changes a share by 10 to 60% of itself, and typically moves a centre by 0.1 eV, or by 0.3 for an early metal's d and 0.7 for a metal's p."}, "notes": ["Our DFT code projects the states on free atoms' orbitals, made orthogonal by Löwdin's method, and our own script averages over energy, so counts and shares are approximate.", "A shell's centre is the mean energy of the middle 80% of its filled states, over all its element's atoms, and its marks are the means around their 10% and 90% points. Its count includes its share of the bonds, so a formally empty shell has one too.", "What a shell has below the lowest energy that is counted, as in the 2s bands of N, O and F, is left out, so its count can be short.", "Energies are from the valence-band top, and states are counted down to −12 eV. A shell may have gaps between its marks, so its centre is a mean and needn't be a level. Weight in a distant band can pull a mark far out, and the centre too.", "The shares of the highest filled and the lowest empty state are means over any states that are degenerate with them. Those within 0.3 eV can differ, since a flatter band nearby can outweigh that state.", "The rest of the states lies in shells that aren't named, such as most elements' outer s, or in no orbital, as between the atoms. Most metals' empty p shells aren't projected on, so their neighbours' counts and shares take in part of that weight.", "The empty d shell of Ca is projected on for the shares, and not for the counts.", "The d shell of Ca is wide enough to take in part of the neighbours' states, so its weight in the filled states can be too high.", "The remaining notes are on the crystal's structure and ground state.", "The gap in r²SCAN is typically 20 to 30% too narrow, by our tests."], "caution": "The crystal's structure or ground state is in some doubt; see the notes after the results.", "values": {"filled_shells": {"Nb 4d": {"electrons_per_atom": 3.2, "centre_eV": -2.61, "lower_mark_eV": -4.3, "upper_mark_eV": -1.4}, "N 2p": {"electrons_per_atom": 4.4, "centre_eV": -1.49, "lower_mark_eV": -3.1, "upper_mark_eV": -0.3}}, "shares_within_0.3_eV_of_the_valence_band_top_percent": {"N 2p": 86, "Ca 3d": 10, "Nb 4d": 1, "the rest": 3}, "shares_within_0.3_eV_of_the_conduction_band_bottom_percent": {"Nb 4d": 49, "Ca 3d": 26, "N 2p": 17, "the rest": 8}, "shares_of_the_highest_filled_state_percent": {"N 2p": 88, "Ca 3d": 9, "the rest": 3}, "shares_of_the_lowest_empty_state_percent": {"Nb 4d": 53, "Ca 3d": 29, "N 2p": 14, "the rest": 4}}, "structure": {"cell": {"a": 11.351, "b": 6.727, "c": 5.075}, "sites": [["Ca", "8b", 0.1645, 0.1638, 0], ["Nb", "4a", 0, 0.3402, 0.5336], ["N", "4a", 0, 0.3727, 0.9187], ["N", "8b", 0.1426, 0.191, 0.4792]], "relaxed_in": "r²SCAN", "starting_structure": "a guess, made by putting other elements into a known structure and scaling its cell"}, "ground_state": {"method": "r²SCAN", "program": "our DFT code", "energy_above_hull_meV_per_atom": 0, "magnetic_order": "none"}, "notes_on_the_results": {"notes": ["The remaining notes are on the crystal's structure and ground state.", "The crystal's relaxation moved far from the starting structure."]}, "run_times": {"this_property": ["Our DFT code, r²SCAN single point with density of states, 2 runs (12 atoms, 5×5×5 k-mesh, 1,100-point k-mesh for the density of states): 26 to 41 s each on 16 vCPUs.", "Of these, the runs added for the analysis of the shells (methods run: r²SCAN) used 6.9 vCPU-minutes.", "Of these, the runs added for the analysis of the band edges (methods run: r²SCAN) used 11 vCPU-minutes.", "A calculation may also rest on runs that weren't added for it."]}}